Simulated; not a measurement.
{"formula": "HfP2S8", "space_group": "P-4n2", "property": "orbital make-up of the electronic states", "method": {"name": "r²SCAN+rVV10, with Löwdin's projections of the states", "program": "our DFT code", "known_error": "In our tests on 61 crystals, our DFT code and VASP agreed within 0.05 eV on a centre and 1 point on a share nine times in ten, but another choice of orbitals often changes a share by 10 to 60% of itself, and typically moves a centre by 0.1 eV, or by 0.3 for an early metal's d and 0.7 for a metal's p."}, "notes": ["Our DFT code projects the states on free atoms' orbitals, made orthogonal by Löwdin's method, and our own script averages over energy, so counts and shares are approximate.", "A shell's centre is the mean energy of the middle 80% of its filled states, over all its element's atoms, and its marks are the means around their 10% and 90% points. Its count includes its share of the bonds, so a formally empty shell has one too.", "Energies are from the valence-band top, and states are counted down to −17 eV. A shell may have gaps between its marks, so its centre is a mean and needn't be a level. Weight in a distant band can pull a mark far out, and the centre too.", "The shares of the highest filled and the lowest empty state are means over any states that are degenerate with them. Those within 0.3 eV can differ, since a flatter band nearby can outweigh that state.", "The rest of the states lies in shells that aren't named, such as most elements' outer s, or in no orbital, as between the atoms. Most metals' empty p shells aren't projected on, so their neighbours' counts and shares take in part of that weight.", "These states are calculated without spin–orbit coupling, which would split Hf 5d.", "The remaining notes are on the crystal's structure and ground state.", "The gap in r²SCAN+rVV10 is typically 20 to 30% too narrow, by our tests."], "structure": {"cell": {"a": 12.376, "c": 7.199}, "sites": [["Hf", "4f", 0.095, 0.405, 0.25], ["P", "8i", 0.0745, 0.1688, 0.0764], ["S", "8i", 0.0057, 0.7822, 0.3002], ["S", "8i", 0.0198, 0.8564, 0.8363], ["S", "8i", 0.0577, 0.5606, 0.4887], ["S", "8i", 0.1848, 0.2774, -0.0021]], "relaxed_in": "r²SCAN+rVV10", "starting_structure": "a guess, made by putting other elements into another crystal's structure, and relaxing or resizing it with learned potentials"}, "values": {"filled_shells": {"Hf 5d": {"electrons_per_atom": 2.7, "centre_eV": null, "lower_mark_eV": null, "upper_mark_eV": -0.9}, "P 3p": {"electrons_per_atom": 2.8, "centre_eV": null, "lower_mark_eV": null, "upper_mark_eV": -4.1}, "S 3p": {"electrons_per_atom": 4.4, "centre_eV": -3.02, "lower_mark_eV": -6.7, "upper_mark_eV": -0.9}}, "shares_within_0.3_eV_of_the_valence_band_top_percent": {"S 3p": 84, "Hf 5d": 14, "the rest": 2}, "shares_within_0.3_eV_of_the_conduction_band_bottom_percent": {"Hf 5d": 60, "S 3p": 25, "P 3p": 3, "the rest": 12}, "shares_of_the_highest_filled_state_percent": {"S 3p": 83, "Hf 5d": 15, "the rest": 2}, "shares_of_the_lowest_empty_state_percent": {"Hf 5d": 68, "S 3p": 21, "P 3p": 2, "the rest": 10}}, "ground_state": {"method": "r²SCAN+rVV10", "program": "our DFT code", "energy_above_hull_meV_per_atom": 3, "magnetic_order": "none"}, "notes_on_the_results": {"notes": ["Part of Hf 5d lies far down, among the s bands, which pull its lower mark down to −12.1 eV, and can pull its centre too, which comes out at −3.65 eV, so neither is given as a value.", "Part of P 3p lies far down, among the s bands, which pull its lower mark down to −13.9 eV, and can pull its centre too, which comes out at −8.13 eV, so neither is given as a value."]}, "run_times": {"this_property": ["Our DFT code, r²SCAN+rVV10 single point with density of states (44 atoms, 36 k-points, 200-point k-mesh for the density of states): 3.3 min on 16 vCPUs (AMD EPYC)."]}}